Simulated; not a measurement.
{"property": "binding of a point defect to a dislocation", "host": "Ta", "host_structure": "bcc", "dislocation": "⟨100⟩ edge dislocation", "burgers_vector": "⟨100⟩, 3.28 Å long", "line": "⟨011⟩", "glide_plane": "{011}", "defect": "interstitial Cl", "series": ["Interstitials at the ⟨100⟩ edge dislocation in Ta, by defect", "Interstitial Cl at the dislocations of Ta, by dislocation", "Interstitial Cl at the ⟨100⟩ edge dislocation in bcc elements, by host"], "definition": "The defect's energy in the perfect crystal less that at its best place found at the core, each over the same cell without it, so that a positive value means attraction. The defect is defined by the atoms added and removed, and may take any shape.", "cell": "A periodic cell of 408 atoms, 9.3 Å long along the line, has two straight dislocations of opposite sign. Each lies 19 Å from the nearest other, and the cell was strained to cancel its mean normal stresses across the line, which leaves shear stresses of up to 0.1 GPa. One dislocation takes the defect.", "method": "Plane-wave PAW DFT in our DFT code, at 0 K, with no vibrations or spin–orbit coupling. Every run has a cutoff of 330 eV (the middle of its fade, and below the program's default for many elements), with our DFT code's larger frozen core for Ta, and Gaussian smearing of 0.25 eV. PBEsol relaxed the structures, at its own lattice. The values in r²SCAN and RPBE are single points on those, scaled to each one's own volume. Each supercell's energy follows our DFT code's search for lower electronic states, magnetic ones included. The reference is a perfect supercell of 252 atoms with the same length along the line. Forces are under 0.02 eV/Å, with the atoms over 11 Å across the line from the defect held, on a 1×1×2 k-mesh that is shifted by a quarter step. Half-shifted meshes of 2×2×7 and 3×3×7 in the two cells, run from the same moments with no new search, change PBEsol's binding by +0.07 eV, which is added to each method's value. They also decide between places within 0.08 eV.", "search": "At the core the learned potential PET-MAD made 88 relaxations, from unlike hollows and other places and from random leaps. DFT relaxed 1 structures: the lowest of those. The perfect crystal was searched likewise, with 1 in DFT.", "known_errors": "This kind of calculation narrowly missed its check against measurements. r²SCAN gave 9 of 13 bindings within a factor of 1.5 (median error 18%), while H in Al, N in Fe, O in Ta and Ag in Al were 36 to 70% too weak. Differences between like cases had 13 of 16 signs right, but a median error of 53%, where 50% was allowed. That covers only the hosts Al, Fe, Ni, Cu, Ag, Ta and W. In a test with embedded-atom potentials, this cell bound a vacancy 25% more strongly in W and 1% more strongly in Fe than a cell over twice as wide. In 5 DFT repeats, a line at least half as long again changed the binding by 0.015 eV (3%) on average. In 11 random cases, a search twice as wide and from another seed changed none by over 0.03 eV (3%). On nine bindings in Al, Cu, Mo and W, eight of them in smaller cells, r²SCAN in VASP differed by 0.012 eV (2%) on average, and by at most 0.035 eV (9%). On 27 in Al, Nb and Ta it differed by 0.029 eV (4%) on average, and most for Fe, whose moments differed too: by 0.12 eV (14%) in Ta, and by 0.23 eV in Nb, where our DFT code found no binding. In 58 tests of r²SCAN, PBEsol and RPBE on small cells, these settings gave forces within 0.5% of those at 600 eV with the default cores.", "binding_energy_eV": {"PBEsol": 2.84, "r²SCAN": 2.77, "RPBE": 2.77}, "agreement": "All find attraction. They span 0.07 eV, or 3% of their mean size.", "structures_in_PBEsol": {"about": "Of the main states. Atoms are given in Å from the guest, with z along the line, and at the core y normal to {011}. The crystal's nearest neighbours are 2.84 Å apart. An interstitial's clean site is the six nearest atoms of the clean cell. A Löwdin charge depends on its basis, and suits only a comparison of the two places.", "clean_core": {"atoms_unlike_the_crystal's_by_common_neighbour_analysis_in_4.64_ang_of_line": {"other": 10}}, "at_the_core": {"ang_from_the_core's_middle": 1.2, "side": "away from the extra half-plane (stretched)", "clean_site's_Voronoi_volume_percent_over_the_crystal's": 8.2, "nearest_atoms": "7 Ta at 2.54–2.83 Å", "host_atoms_that_moved_over_0.3_bonds": 0, "Lowdin_charge_e": 0.24, "moment_added_to_the_cell_muB": 0.0, "atoms": ["Cl 0.00 0.00 0.00", "Ta 0.01 0.47 2.50", "Ta -2.41 0.57 -0.58", "Ta 2.41 0.57 -0.58", "Ta 0.02 2.51 -0.49", "Ta 1.42 -2.07 -0.59", "Ta -1.44 -2.07 -0.58", "Ta -0.01 -2.21 1.76", "Ta 0.03 0.43 -3.42", "Ta -0.02 -2.24 -2.90", "Ta -1.84 2.66 1.81", "Ta 1.88 2.66 1.81", "Ta 2.86 -1.74 1.75", "Ta -2.88 -1.74 1.76", "Ta -1.80 2.61 -2.79", "Ta 1.84 2.62 -2.79"]}, "in_the_perfect_crystal": {"nearest_atoms": "6 Ta at 2.22–2.39 Å", "host_atoms_that_moved_over_0.3_bonds": 0, "Lowdin_charge_e": 0.55, "moment_added_to_the_cell_muB": 0.0, "atoms": ["Cl 0.00 0.00 0.00", "Ta 0.00 1.58 -1.56", "Ta 0.00 -1.58 1.56", "Ta 1.70 -1.20 -1.18", "Ta -1.70 1.20 1.18", "Ta -1.70 -1.20 -1.18", "Ta 1.70 1.20 1.18", "Ta 0.00 -1.16 -3.46", "Ta 0.00 1.16 3.46", "Ta 0.00 3.52 1.12", "Ta 0.00 -3.52 -1.12", "Ta -3.30 -1.19 1.19", "Ta 3.30 1.19 -1.19", "Ta -3.30 1.19 -1.19", "Ta 3.30 -1.19 1.19", "Ta 1.70 1.19 -3.59", "Ta -1.70 -1.19 3.59", "Ta -1.71 1.19 -3.59", "Ta 1.71 -1.19 3.59", "Ta 1.71 3.61 -1.20", "Ta -1.71 3.61 -1.21", "Ta -1.71 -3.61 1.20", "Ta 1.71 -3.61 1.21"]}}, "run_times": ["PBEsol relaxation of the host alone in the dipole's cell, with a search for lower electronic states, in our DFT code (408 atoms): 94 s on one H100.", "a search of a defect's sites and shapes, with the learned potential PET-MAD, 2 runs (252 to 408 atoms): 276 to 471 s each on 16 vCPUs (AMD EPYC).", "PBEsol relaxation of the defect in the dipole's cell, with a search for lower electronic states, in our DFT code (409 atoms): 84 s on one H100.", "PBEsol single point of the host alone in the dipole's cell, on a finer mesh, in our DFT code (408 atoms): 31 s on one H100.", "PBEsol single point of the defect in the dipole's cell, on a finer mesh, in our DFT code (409 atoms): 30 s on one H100.", "r²SCAN single point of the defect in the dipole's cell, with a search for lower electronic states, in our DFT code (409 atoms): 125 s on one H100.", "r²SCAN single point of the host alone in the dipole's cell, with a search for lower electronic states, in our DFT code (408 atoms): 131 s on one H100.", "RPBE single point of the defect in the dipole's cell, with a search for lower electronic states, in our DFT code (409 atoms): 64 s on one H100.", "RPBE single point of the host alone in the dipole's cell, with a search for lower electronic states, in our DFT code (408 atoms): 87 s on one H100.", "PBEsol relaxation of the host alone in the perfect supercell, with a search for lower electronic states, in our DFT code (252 atoms): 33 s on one H100.", "PBEsol relaxation of the defect in the perfect supercell, with a search for lower electronic states, in our DFT code (253 atoms): 34 s on one H100.", "PBEsol single point of the host alone in the perfect supercell, on a finer mesh, in our DFT code (252 atoms): 27 s on one H100.", "PBEsol single point of the defect in the perfect supercell, on a finer mesh, in our DFT code (253 atoms): 24 s on one H100.", "r²SCAN single point of the defect in the perfect supercell, with a search for lower electronic states, in our DFT code (253 atoms): 54 s on one H100.", "r²SCAN single point of the host alone in the perfect supercell, with a search for lower electronic states, in our DFT code (252 atoms): 57 s on one H100.", "RPBE single point of the defect in the perfect supercell, with a search for lower electronic states, in our DFT code (253 atoms): 31 s on one H100.", "RPBE single point of the host alone in the perfect supercell, with a search for lower electronic states, in our DFT code (252 atoms): 38 s on one H100."]}